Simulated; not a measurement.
{"material": "amorphous Ge₃₁Ga₁₂Se₄₃.₃Te₁₃.₇", "family": "chalcogenide glasses", "design": {"Ge": 31, "As": 0, "Sb": 0, "Si": 0, "Ga": 12, "chalcogens": {"Se": 76, "Te": 24}}, "nominal_atomic_percent": {"Ge": 31, "Ga": 12, "Se": 43.32, "Te": 13.68}, "method": "One small cell of this glass, which a learned potential quenched from the melt. r²SCAN-D3 in the DFT code relaxed the atoms without spin, in a cell whose volume the potential had set, and HSE06 was run on the result. A gap lies between a cell's highest filled and lowest empty levels at Γ. The gap without tail states leaves about four orbitals per hundred atoms out of each band. The formation energy is from the elements' crystals, with no correction. The quench is many orders of magnitude faster than any real melt's, and the glass has no hydrogen or pores, so a deposited film may be denser or lighter. This composition may crystallise or unmix when it is really melted. In tests r²SCAN-D3 lowered the potential's resting cells by 20 to 75 meV/atom, so the potential's structures are approximate.", "check_against_measurements": "None of these values has been checked against measurements.", "atoms_in_the_cell": {"Ga": 10, "Ge": 25, "Se": 35, "Te": 11}, "shows_crystalline_order": false, "formation_energy_ev_per_atom": -0.248, "r2scan_gap_ev": 0.998, "r2scan_gap_without_tail_states_ev": 1.488, "hse06_gap_ev": 1.384, "hse06_gap_without_tail_states_ev": 1.904, "relaxation": {"converged": true, "steps": 7, "energy_change_ev": -1.323, "largest_force_left_ev_per_angstrom": 0.064}, "structure_from_the_learned_potential": {"cubic_cell_side_angstrom": 13.234, "positions_angstrom": {"Ga": [[7.897, 2.997, 1.946], [5.569, 11.082, 4.239], [11.407, 2.8, 1.323], [2.643, 0.793, 12.837], [10.429, 8.634, 11.976], [2.261, 11.5, 2.371], [8.315, 8.417, 9.833], [8.853, 9.697, 4.258], [5.586, 5.133, 1.144], [4.765, 1.192, 2.825]], "Ge": [[11.582, 5.679, 11.357], [2.566, 0.272, 5.565], [11.379, 2.393, 4.621], [1.467, 4.097, 12.946], [1.423, 0.474, 8.906], [7.918, 13.215, 4.21], [11.798, 10.799, 8.195], [1.472, 11.842, 10.613], [2.38, 6.295, 1.683], [10.067, 6.588, 5.197], [0.355, 5.596, 4.462], [3.484, 10.974, 11.737], [7.747, 4.81, 7.556], [6.086, 7.799, 6.465], [3.358, 6.051, 9.092], [3.77, 4.193, 5.56], [9.392, 1.932, 7.61], [10.408, 11.715, 10.156], [12.46, 9.368, 4.363], [7.804, 5.992, 12.481], [0.492, 9.239, 0.732], [9.04, 11.361, 7.188], [8.24, 2.257, 11.454], [3.002, 9.906, 8.045], [1.631, 3.045, 8.327]], "Se": [[8.361, 2.318, 4.245], [12.496, 3.326, 12.441], [8.054, 5.464, 1.618], [11.337, 6.973, 0.179], [3.991, 3.734, 8.073], [4.675, 1.808, 5.109], [10.505, 8.314, 3.155], [2.507, 0.704, 2.085], [10.649, 7.932, 9.649], [5.603, 2.692, 1.152], [7.115, 2.655, 8.332], [13.09, 11.122, 2.281], [4.505, 6.703, 2.529], [10.944, 10.916, 12.337], [0.956, 7.853, 2.875], [6.342, 12.607, 2.418], [2.919, 2.837, 11.618], [9.847, 11.886, 4.016], [9.201, 4.683, 11.092], [8.898, 8.973, 6.559], [8.123, 10.91, 9.571], [12.213, 1.106, 2.764], [6.814, 6.725, 8.833], [10.071, 4.44, 7.409], [3.186, 10.941, 4.55], [3.461, 13.064, 7.845], [9.33, 1.7, 0.546], [1.84, 4.016, 2.081], [0.514, 12.922, 12.441], [6.641, 9.078, 3.584], [1.957, 6.413, 12.579], [5.559, 5.564, 12.036], [3.063, 9.905, 0.693], [7.954, 8.395, 12.306], [4.685, 12.904, 12.235]], "Te": [[0.98, 3.0, 5.723], [4.66, 9.354, 10.112], [0.613, 9.576, 9.572], [0.734, 5.357, 9.154], [12.461, 7.219, 6.355], [3.219, 7.41, 6.702], [6.575, 12.356, 6.344], [12.805, 13.027, 7.154], [10.424, 1.187, 10.138], [11.269, 4.774, 3.178], [6.604, 5.4, 5.273]]}}, "structure_relaxed_by_dft": {"cubic_cell_side_angstrom": 13.234, "positions_angstrom": {"Ga": [[7.97, 3.071, 1.993], [5.623, 11.014, 4.036], [11.576, 2.866, 1.457], [2.765, 0.733, 12.747], [10.4, 8.696, 12.134], [2.34, 11.456, 2.17], [8.272, 8.423, 9.866], [8.831, 9.733, 4.159], [5.537, 5.274, 1.314], [4.79, 1.293, 2.732]], "Ge": [[11.564, 5.72, 11.407], [2.603, 0.275, 5.387], [11.33, 2.373, 4.839], [1.472, 4.075, 12.949], [1.372, 0.349, 8.649], [7.953, 0.032, 4.205], [11.717, 10.636, 8.105], [1.447, 11.985, 10.544], [2.268, 6.246, 1.809], [10.12, 6.724, 5.154], [0.594, 5.638, 4.717], [3.56, 11.105, 11.439], [7.839, 4.806, 7.682], [6.078, 7.898, 6.483], [3.281, 5.828, 9.048], [3.695, 4.093, 5.657], [9.313, 1.905, 7.661], [10.368, 11.584, 10.176], [12.551, 9.374, 4.37], [7.732, 5.962, 12.556], [0.545, 9.318, 0.52], [8.952, 11.227, 7.216], [8.24, 2.292, 11.515], [2.813, 9.791, 7.8], [1.56, 2.883, 8.352]], "Se": [[8.388, 2.38, 4.33], [12.484, 3.37, 12.504], [8.006, 5.575, 1.739], [11.379, 7.011, 0.233], [3.918, 3.409, 8.095], [4.718, 1.735, 5.04], [10.571, 8.389, 3.17], [2.61, 0.661, 1.954], [10.605, 8.003, 9.78], [5.705, 2.818, 1.143], [7.117, 2.747, 8.569], [13.192, 11.128, 2.19], [4.351, 6.583, 2.841], [10.672, 11.034, 12.477], [1.134, 8.141, 2.711], [6.43, 12.727, 2.378], [3.014, 2.855, 11.714], [9.842, 11.916, 3.944], [9.095, 4.715, 11.077], [8.776, 8.875, 6.457], [7.987, 10.858, 9.589], [12.267, 1.183, 2.923], [6.779, 6.779, 8.832], [10.146, 4.326, 7.56], [3.272, 10.96, 4.374], [3.466, 13.033, 7.68], [9.445, 1.878, 0.592], [1.773, 3.948, 2.108], [0.578, 12.937, 12.469], [6.726, 9.085, 3.295], [2.027, 6.369, 12.647], [5.443, 5.689, 12.197], [3.202, 9.99, 0.393], [7.916, 8.353, 12.346], [4.822, 13.002, 11.934]], "Te": [[0.947, 3.047, 5.775], [4.449, 9.244, 9.908], [0.558, 9.727, 9.615], [0.644, 5.049, 9.345], [12.523, 7.225, 6.408], [3.043, 7.17, 6.68], [6.592, 12.302, 6.236], [12.674, 12.932, 7.054], [10.359, 1.118, 10.192], [11.387, 4.748, 3.433], [6.687, 5.445, 5.434]]}}, "run_times": ["a learned potential's quench at 0.5 K/ps in LAMMPS, 4 melts to a run, 4 runs (399 to 401 atoms): 6,704 to 8,251 s each on 4 vCPUs (AMD EPYC).", "a learned potential's quench of 6 small cells in LAMMPS (81 atoms): 378 s on 4 vCPUs (AMD EPYC).", "r²SCAN-D3 relaxation, 6 runs (78 to 81 atoms): 51 to 301 s each on 16 vCPUs (AMD EPYC, Intel Xeon).", "r²SCAN-D3 single point, 6 runs (78 to 81 atoms): 9 to 19 s each on 16 vCPUs (AMD EPYC, Intel Xeon).", "HSE06 single point, 6 runs (78 to 81 atoms): 35 to 91 s each on 16 vCPUs (AMD EPYC, Intel Xeon)."]}